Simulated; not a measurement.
{"series": "Paramagnetic pairs with Si on a site of Hf in monoclinic HfO₂, at the charge -2", "what_changes": "its partner (a small v is a vacancy)", "about": "These values are gathered from the members' own records, and the series may have further members that aren't given here. A pair of members is compared in the methods that have both. The methods disagree on it if two put it in opposite orders, each by more than any stated margin, and it's otherwise too close to tell if one is within that margin. Signs are counted likewise. A percentage is null where the mean size is within the margin. Agreement between methods doesn't show that they're right.", "quantities": [{"quantity": "the principal hyperfine coupling of ¹⁷⁷Hf, for the shell and along the axis where it's largest in HSE06, in MHz", "methods_and_checks": ["These are calculated by DFT in VASP, in HSE06, a dielectric-dependent PBE0, r²SCAN and PBEsol, all at HSE06's static structure, with no spin–orbit coupling. Even in the hybrids, a small isotropic part can be off by tens of per cent or more for that reason, as each record's tests on radicals show. Each cell has one k-point. For the same spin density a coupling goes as 1/S. Against measured couplings, HSE06's median error in size was 7% for nuclei other than transition-metal guests' own, which passed our check, and 39% for those, which missed it: d³ and d⁵ ions were too small, and the d⁷ and d⁸ ions of Co, Ni and Cu too large."], "members": [{"member": "Nb_Hf, S = 1/2", "note": "has opposed spins; the PAW file's error in its metal's a is large", "HSE06": -16.6}, {"member": "Sc_Hf, S = 1/2", "HSE06": 16.4, "DD-PBE0": 16.5, "r²SCAN": 15.4, "PBEsol": 16.5}, {"member": "W_Hf, S = 1", "note": "has opposed spins; the PAW file's error in its metal's a is large", "HSE06": 11.3}]}, {"quantity": "the principal hyperfine coupling of ¹⁷O, for the shell and along the axis where it's largest in HSE06, in MHz", "methods_and_checks": ["These are calculated by DFT in VASP, in HSE06, a dielectric-dependent PBE0, r²SCAN and PBEsol, all at HSE06's static structure, with no spin–orbit coupling. Even in the hybrids, a small isotropic part can be off by tens of per cent or more for that reason, as each record's tests on radicals show. Each cell has one k-point. For the same spin density a coupling goes as 1/S. Against measured couplings, HSE06's median error in size was 7% for nuclei other than transition-metal guests' own, which passed our check, and 39% for those, which missed it: d³ and d⁵ ions were too small, and the d⁷ and d⁸ ions of Co, Ni and Cu too large."], "members": [{"member": "Nb_Hf, S = 1/2", "note": "has opposed spins; the PAW file's error in its metal's a is large", "HSE06": 80.8}, {"member": "Sc_Hf, S = 1/2", "HSE06": -82.7, "DD-PBE0": -82.6, "r²SCAN": -83.5, "PBEsol": -79.4}, {"member": "W_Hf, S = 1", "note": "has opposed spins; the PAW file's error in its metal's a is large", "HSE06": 40.6}]}]}